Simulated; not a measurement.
{"reaction": "MoH2Cp2 + HCOOH → MoH(HCOO)Cp2 + H2", "what": "Protolysis in the gas: the HCOO of HCOOH takes the place of H on Mo, and that leaves with its H.", "abbreviations": {"Cp": "cyclopentadienyl, C5H5", "HCOO": "formate"}, "about": "One reaction of two uncharged molecules in the gas. The first is a precursor for atomic layer or chemical vapour deposition, a fragment of one or the product of its earlier exchanges, and the other a co-reactant, etchant, by-product or radical that it may meet. Such reactions run where doses overlap, and are only analogues of those on a surface. The reaction was listed by rule, so the same pair may react faster in another way, and its molecules may never have been made. Each is taken as a monomer, though some, such as BH3 and many of Al's, dimerise. Formulas show which atoms are joined, and no multiple bonds.", "method": {"program": "PySCF 2.15.1, in Gaussian basis sets with density fitting. Elements beyond Kr have scalar-relativistic core potentials, and lighter ones no relativity.", "search": "The learned potential OrbMol-v2 searched each molecule's shapes, conformers and spins. It sought the path from random guesses with the bonds half made, and by drawing the free molecules together, and followed each saddle down on both sides. Isomers of one complex are taken to interconvert freely.", "structures": "The lowest few forms of each molecule and the lowest path's saddles were relaxed in ωB97X-D3(BJ), in def2-TZVP with def2-SVP on C and H. So were that path's intermediates, and the reactants' complex and the deepest one where the potential binds them by over 34 kJ/mol, in one whole spin. That functional also gave the harmonic vibrations (by finite differences), the dipoles, the Mayer bond orders and the Hirshfeld charges, whose free atoms are spherical, spin-restricted Hartree–Fock ones.", "energies": "Single points on those structures in def2-TZVPD, with no counterpoise correction. ωB97M-V is the main method, and each molecule has the spin that is lowest in it. Open shells are unrestricted, and so is a singlet saddle, pair's complex or molecule with a partly filled d shell, where ωB97X-D3(BJ) finds that lower. Those states were tested for stability only in that functional, from which the others start. The d⁰ molecules of Cr, Ru and Os were tested too, unless a doubt says otherwise, but are taken as open shells only where all four functionals prefer that by 8 kJ/mol or more, since exact exchange favours it. Other singlet molecules are restricted and untested. r²SCAN has no exact exchange, and usually puts barriers too low. Spin–orbit coupling is left out, but for the levels of free O, OH and halogen atoms, which are from separate first-order PBE0 runs in our DFT code.", "thermal_terms": "Ideal gases at 1 bar, of rigid rotors with unscaled harmonic vibrations, each in one conformer. The entropy of modes under about 100 cm⁻¹ is damped by Grimme's formula. All the methods share these terms.", "rates": "Transition-state theory from the free reactants over each saddle, with Eckart's tunnelling. That is in series with their meeting, as hard spheres 5 Å across, and with the products' parting, by detailed balance with such a meeting (or for a single product, with its falling apart at kT/h). They're forward rates, in the limit of high pressure, with any complex in a steady state. An error of 10 kJ/mol changes one eightfold at 300 °C. The shared entropies' error can be tenfold too, and isn't in the spread."}, "known_errors": ["Against measurements on small molecules, ωB97M-V missed three of our five marks. Its reaction enthalpies are off by 7 kJ/mol on average (8%) in 27 cases with no transition metal, which passed, and by 20 (24%) in 14 with one, which missed. Its 16 rates of abstraction are off threefold on average, which passed. Its 12 other rates are off twentyfold, and their changes between like cases by 106%, which missed. The worst are its only two of transition metals: Ti(NMe2)4 with NH3 is ten million times too slow, for no known reason, and Fe(CO)4 with H2, which changes spin, 20,000 times too fast. Its 20 activation energies are off by 7 kJ/mol (42%), which missed. In that order CCSD(T), which lacks that Ti case, is off by 6%, 16%, elevenfold, eightfold and 21%. Four more cases have no calculated rate. Nearly all the rates are of silanes and germanes, and none is of Mo, W, Ru, Rh or Ir, nor of an exchange between centres, a silylation, an addition to an oxo or a transfer of O.", "In 47 random cases with a rate, most of them small, a separate search from other random starts gave one over ten times higher in 1 (2%), by 300,000 times, and over ten times lower in 2.", "DFT refines only the potential's lowest saddle for a stage, unless that fails. "], "molecules": {"MoH2Cp2": {"spin": "singlet", "reacting_bonds": ["Mo–H 1.67 Å, order 0.84"], "charges_e": ["Mo +0.35"], "dipole_D": 1.38, "symmetry_number": 2}, "HCOOH": {"spin": "singlet", "reacting_bonds": ["H–O 0.97 Å, order 0.95"], "dipole_D": 1.52, "symmetry_number": 1}, "MoH(HCOO)Cp2": {"spin": "singlet", "reacting_bonds": ["Mo–O 2.12 Å, order 0.54; summed over that group's 2 donor atoms, 0.61"], "charges_e": ["Mo +0.49"], "dipole_D": 4.09, "symmetry_number": 1}, "H2": {"spin": "singlet", "reacting_bonds": ["H–H 0.76 Å, order 1.00"], "dipole_D": 0.0, "symmetry_number": 2}}, "reaction_enthalpy_at_298_K_kJ_mol": {"ωB97M-V": -16.6, "PW6B95-D3(BJ)": -20.1, "PBE0-D3(BJ)": -7.0, "r²SCAN-D4": -26.1, "range": "19.1 kJ/mol, 109% of their mean size", "signs": "agree"}, "of_which_zero_point_kJ_mol": -18.0, "reaction_entropy_at_298_K_J_mol_K": -49.6, "ωB97M-V_reaction_free_energy_at_1_bar_kJ_mol": {"100 °C": 2.3, "200 °C": 7.5, "300 °C": 12.3, "400 °C": 17.0}, "paths": [{"whole_spin": "singlet", "tries": 184, "path": "The lowest found. A lower one may exist.", "stages": [{"imaginary_mode_cm-1": "537i", "enthalpy_over_the_free_reactants_at_298_K_kJ_mol": {"ωB97M-V": 133.8, "PW6B95-D3(BJ)": 126.4, "PBE0-D3(BJ)": 137.9, "r²SCAN-D4": 124.1, "range": "13.8 kJ/mol, 11% of their mean size", "signs": "agree"}, "of_which_zero_point_kJ_mol": -10.8, "entropy_at_298_K_J_mol_K": -155.3, "parting": ["Mo–H 2.34 Å, order 0.20", "H–O 1.87 Å, order 0.00"], "forming": ["Mo–O 2.79 Å, order 0.20; summed over that group's 2 donor atoms, 0.22", "H–H 0.78 Å, order 0.81"], "other_bonds_between_the_two": ["Mo–H 2.43 Å, order 0.16"], "charge_on_the_first_reactants_atoms_e": 0.57, "structure_Å": "Mo 0.00 0.00 0.00; C 0.78 0.84 1.90; H 1.73 0.57 2.34; C 0.54 1.96 1.02; H 1.30 2.64 0.64; C -0.86 2.03 0.77; H -1.34 2.70 0.06; C -1.51 0.99 1.45; H -2.57 0.73 1.35; C -0.50 0.25 2.16; H -0.69 -0.58 2.84; C -0.24 -2.13 0.63; H -0.48 -2.43 1.65; C 1.08 -1.93 0.12; H 2.02 -2.07 0.65; C 0.94 -1.62 -1.28; H 1.75 -1.44 -1.98; C -0.46 -1.65 -1.59; H -0.90 -1.36 -2.54; C -1.19 -1.94 -0.43; H -2.28 -1.91 -0.33; H 1.51 0.47 -0.48; H 0.42 1.27 -1.91; O -3.75 -0.15 -0.41; C -3.32 0.51 -1.37; H -4.07 0.90 -2.11; O -2.12 0.82 -1.63; H -0.35 1.27 -2.05"}], "lowest_complexes_found": [{"what": "the reactants' complex", "enthalpy_over_the_free_reactants_at_298_K_kJ_mol": {"ωB97M-V": -39.3, "PW6B95-D3(BJ)": -37.5, "PBE0-D3(BJ)": -40.9, "r²SCAN-D4": -39.6, "range": "3.4 kJ/mol, 9% of their mean size", "signs": "agree"}, "entropy_at_298_K_J_mol_K": -151.4, "parting": ["Mo–H 1.68 Å, order 0.83", "H–O 0.99 Å, order 0.89"], "forming": ["Mo–O 3.66 Å, order 0.00", "H–H 1.76 Å, order 0.03"], "charge_on_the_first_reactants_atoms_e": 0.08}]}], "rates": {"°C": [100, 200, 300, 400], "log10_rate_constant_cm3_per_molecule_and_s": {"ωB97M-V": [-33.2, -29.1, -26.4, -24.5], "PW6B95-D3(BJ)": [-32.2, -28.3, -25.8, -23.9], "PBE0-D3(BJ)": [-33.8, -29.6, -26.8, -24.8], "r²SCAN-D4": [-31.9, -28.1, -25.5, -23.7], "range": [1.9, 1.5, 1.3, 1.1]}, "ωB97M-V_log10_chance_per_collision": [-23.8, -19.8, -17.1, -15.2], "ωB97M-V_limited_at_300_°C_by": "a saddle", "ωB97M-V_tunnelling_factor_at_the_highest_saddle": [1.2, 1.1, 1.1, 1.1]}, "run_times": ["search over shapes, conformers and spins, with the learned potential OrbMol-v2, 3 runs (2 to 23 atoms): 12 to 127 s each on 4 vCPUs (AMD EPYC, Intel Xeon).", "ωB97X-D3(BJ) relaxations and vibrations, and single points in four functionals, in PySCF (23 atoms): 2,501 s on 8 vCPUs (AMD EPYC).", "ωB97X-D3(BJ) relaxations and vibrations, and single points in four functionals, in PySCF, 2 runs (2 to 5 atoms): 8 to 63 s each on 4 vCPUs (AMD EPYC).", "search over shapes, conformers and spins, with the learned potential OrbMol-v2 (26 atoms): 316 s on 16 vCPUs (AMD EPYC).", "ωB97X-D3(BJ) relaxations and vibrations, and single points in four functionals, in PySCF (26 atoms): 5,183 s on 16 vCPUs (AMD EPYC).", "search for a reaction's path, with the learned potential OrbMol-v2, 2 runs (28 atoms): 1,289 to 1,996 s each on 16 vCPUs (AMD EPYC, Intel Xeon).", "ωB97X-D3(BJ) saddle search and vibrations, and single points in four functionals, in PySCF (28 atoms): 3,002 s on 16 vCPUs (AMD EPYC).", "ωB97X-D3(BJ) relaxation of a complex, its vibrations, and single points in four functionals, in PySCF (28 atoms): 4,571 s on 16 vCPUs (AMD EPYC)."]}